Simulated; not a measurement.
{"film": "amorphous In–Ga–Zn oxide (In:Ga:Zn = 1:1:2)", "defect": "one H in an oxygen vacancy", "series": "Single H atoms in oxygen vacancies in amorphous In–Ga–Zn oxide (In:Ga:Zn = 1:1:2), from site to site", "method": "Plane-wave PAW DFT in our DFT code, at the one k-point (¼, ¼, ¼) and at the film's own fixed lattice. r²SCAN found the structures, with the middle of a smooth cutoff at 330 eV in the searches and then at 540 eV. HSE06, DD-PBE0 and HISS are single points at those structures, at 510 eV. DD-PBE0 has 1/ε∞ = 0.28 of exact exchange, by the film's calculated ε∞, and HISS is a double range-separated hybrid. An even number of electrons was relaxed without spin, and then tested for a lower magnetic state in r²SCAN, but in the hybrids only at saddles with a narrow gap. \"HSE06, relaxed\" is no single point, but has each structure converged again in HSE06. At each charge DFT relaxed starting structures about the site, and for a full shell that stayed there a learned potential proposed more. The lowest form at the site was taken, which needn't be the lowest in the cell. Where hops were searched, it then settled, step by step, into any lower minimum that it reaches with its electrons kept, either over less than 0.2 eV or, if that minimum is no hop away, by a way no higher than its lowest hop. Values are for the settled form unless they say otherwise. Only forms with the H on metal were searched, and a hydroxyl beside trapped electrons may lie lower. Further electrons count as the defect's if a metal within 4.2 Å of the H has a good share of them, so their trap may be a new bond beside it. Some starts at −1 moved metals or an O by 1 to 3 Å to make room for one, and how fast such a form arises is unknown. The learned potential followed up only the first round of those starts, and only where that gave a new or lower form. A hop moves an O or H by over 1.5 Å to another site, or changes what an H is bonded to. It keeps any trapped electrons at every minimum and saddle on its way, and in r²SCAN has a barrier back of at least 0.15 eV. Its barrier is r²SCAN's highest saddle over the start, with no zero-point energy or correction for images. Where it has several, those within 0.1 eV of that one were tested too, and some lower ones, as where its prefactor is large. Its rate adds the waiting time over any of them that lengthens the wait by a quarter or more in some method. An untested one may still be the slowest. A rate is along that one way, and counts no time in any minimum but the start. A hop's end may fall further. A single hop may be undone, so these aren't the activation energies of diffusion. Climbing-image nudged elastic bands (NEBs) ran towards the likeliest neighbouring minima. A saddle was sought at each hump, and any that converged was relaxed down both sides, until saddles, or NEBs with no hump, joined the two ends, or a few rounds had run. The lowest hops found are given, with each sort of end in turn. Rates are from harmonic transition-state theory with quantum modes and no thermal expansion, times Skodje and Truhlar's tunnelling factor for a parabolic barrier. A prefactor is one saddle's rate divided by exp(−barrier/kT), so it includes the zero-point energy, which the barrier leaves out. Every method's rate has r²SCAN's prefactor, in which any other mode within 15 cm⁻¹ of zero counts as 15. The modes are the whole cell's, at the lower cutoff. Structures and charges are r²SCAN's. In, Ga and Zn count as bonded to O within 2.65, 2.35 and 2.5 Å, and to H within 2.45, 2.2 and 2.25. A bond to O is broken or made if it passes that by 0.15 Å on both sides. Coordinates are in Å from the O, the vacant site, the H or the middle of two H.", "film's_making": "The film is modelled by 8 cubic, periodic and stoichiometric cells of 162 atoms, with no surface and no hydrogen of their own. A learned potential cooled each from a melt, at 30 K/ps from 1,900 to 700 K, at no pressure. Most compositions were cooled more slowly, but those like this one then tend to crystallise. r²SCAN relaxed the cells to zero pressure, though a cube keeps a shear stress of about 1 GPa, and aged them: it put a vacancy (neutral, and +2) or a proton at each O, or a hydride beside each metal atom, relaxed, undid that and relaxed again, and kept any form that was over 0.04 eV lower with no O–O or metal–metal bond. A wider search can still find lower ones. A sputtered or ALD film isn't made so, and its structure may differ.", "known_errors": "At 34 sites r²SCAN's search was repeated with twice the effort and another seed. Of their 50 lowest barriers, 37 stayed within 0.05 eV. The rest moved by a median of 24%, and three several-fold, mostly as the defect began in another form. At the full cutoff and with opposite finite differences, 12 hops' r²SCAN prefactors moved by 0.08 of a decade (root mean square; 20%), but the harmonic approximation itself wasn't tested. Converged again in cells eight times as large, in r²SCAN at the lower cutoff, 61 barriers moved by 0.10 eV (root mean square; 12% of their mean), and most where the defect rearranges the film widely. Nine more had saddles whose filled level lay over r²SCAN's conduction edge or within 0.3 eV of it, and at least four of those ionised. Even with their electrons kept at the defect, the nine fell by 25% on average (17% in HSE06 at those structures), and two by over 75%. At the same structures, 31 r²SCAN barriers differed in VASP by 0.05 eV (root mean square; 6%). Against the RPA at the same structures, 36 barriers of defects with H were on average 12% lower in r²SCAN, and 7 to 8% in HSE06 and DD-PBE0, while HISS's scattered by 12%. For 24 of bare vacancies, the root mean square difference was 5% in HSE06 and DD-PBE0, 10% in r²SCAN and 14% in HISS.", "lab_check": "We found no measured barrier or rate that is known to be this defect's, so these values are unchecked. Models of films' anneals and transistors' drift that were built on like calculations have missed their tests against measurements.", "cell": {"atoms": "In18 Ga18 Zn36 O90", "side_Å": 12.73, "film's_density_g/cm³": 5.67}, "site": "cell 4, site 136 (InGaZn2), an O that was chosen at random, apart from its cell's others", "charges": [{"charge": "+1", "start": {"vacant_O_site_in_the_perfect_film": {"its_metals_(and_how_many_O_each_has)": "Ga at 1.90 Å (4 O), Zn at 2.08 Å (4 O), In at 2.09 Å (4 O), Zn at 2.25 Å (5 O)", "Bader_charge_e": -1.3, "electron's_potential_energy_over_the_mean_at_O_eV": -0.74}, "hydrogen_is": "H on metal", "hydrogen": [{"nearest_O_Å": 2.925, "its_metals": "In at 1.81 Å (3 O), Zn at 1.82 Å (3 O)", "Bader_charge_e": -0.41}]}, "search": "36 relaxations at neighbouring places, 23 NEBs and 27 saddles", "hops": [{"hop": "H moves among the metals", "saddles_on_the_way": 2, "H_moves_Å": [2.87], "film's_change": {"furthest_move": "In by 2.07 Å", "move_over_0.5_Å": "1 In, 3 Zn, 1 Ga and 2 O", "bonds_broken": "2 Ga–O and 5 Zn–O", "bonds_made": "2 In–O and 4 Zn–O"}, "saddle": {"its_unstable_mode_moves_most": "H", "hydrogen": [{"nearest_O_Å": 2.532, "its_metals": "Zn at 1.60 Å (3 O)", "Bader_charge_e": -0.4}], "atoms_within_3.5_Å_of_the_moving_H_xyz": "H 0.00 0.00 0.00; Zn 1.32 -0.59 0.69; Ga 0.16 -1.17 -1.86; O 1.13 -2.18 -0.64; O -1.39 -0.39 -2.36; O 2.79 0.67 0.81; O 0.32 2.97 0.47; O -2.52 1.69 0.85; Ga 2.14 2.37 0.58; Zn -1.92 1.47 -2.53", "imaginary_wavenumber_cm⁻¹": 152}, "end": {"hydrogen_is": "H on metal", "hydrogen": [{"nearest_O_Å": 2.648, "its_metals": "Ga at 1.57 Å (3 O)", "Bader_charge_e": -0.41}]}, "end_over_the_start_eV": {"r²SCAN": 0.46, "HSE06": 0.52, "DD-PBE0": 0.5, "HISS": 0.42, "HSE06, relaxed": 0.53}, "barrier_eV": {"r²SCAN": 0.75, "HSE06": 0.91, "DD-PBE0": 0.93, "HISS": 1.07, "HSE06, relaxed": 0.91}, "barrier's_range_across_methods": {"eV": 0.32, "percent_of_their_mean": 35}, "zero-point_change_eV": -0.03, "rates": {"100 °C": {"prefactor_THz": 8.3, "log10_of_the_rate_per_second": {"r²SCAN": 2.8, "HSE06": 0.6, "DD-PBE0": 0.4, "HISS": -1.5, "HSE06, relaxed": 0.6}, "range_in_decades": 4.3, "H's_rate_over_D's": 1.2}, "250 °C": {"prefactor_THz": 7.1, "log10_of_the_rate_per_second": {"r²SCAN": 5.7, "HSE06": 4.1, "DD-PBE0": 3.9, "HISS": 2.6, "HSE06, relaxed": 4.1}, "range_in_decades": 3.1, "H's_rate_over_D's": 1.1}, "400 °C": {"prefactor_THz": 6.6, "log10_of_the_rate_per_second": {"r²SCAN": 7.2, "HSE06": 6.0, "DD-PBE0": 5.9, "HISS": 4.8, "HSE06, relaxed": 6.0}, "range_in_decades": 2.4, "H's_rate_over_D's": 1.1}}}, {"hop": "from H on metal to a hydroxyl", "saddles_on_the_way": 1, "H_moves_Å": [2.57], "film's_change": {"furthest_move": "Zn by 1.13 Å", "move_over_0.5_Å": "1 Zn", "bonds_broken": "1 Zn–O", "bonds_made": "1 Zn–O"}, "saddle": {"its_unstable_mode_moves_most": "H", "hydrogen": [{"nearest_O_Å": 1.417, "next_O_Å": 2.74, "between_those_O_Å": 2.7, "nearest_O's_metals": "Ga at 1.84 Å (4 O), Zn at 1.87 Å (4 O), Zn at 2.13 Å (3 O)", "its_metals": "In at 2.02 Å (3 O), Zn at 2.15 Å (3 O)", "Bader_charge_e": 0.03}], "atoms_within_3.5_Å_of_the_moving_H_xyz": "H 0.00 0.00 0.00; O 0.14 -0.84 1.14; In -0.65 1.62 -1.01; Zn 1.12 -0.46 -1.77; Zn -1.52 -1.65 0.85; Ga 0.60 0.48 2.34; O 2.15 -1.63 -0.48; Zn 1.27 -2.62 0.82; O 2.26 0.96 1.76; O 2.58 0.76 -1.81; O -3.14 -0.82 0.12; O -0.67 1.70 2.80; O -0.74 3.34 0.22; O -1.41 -3.08 -0.58; In 3.44 -0.04 0.17; O 0.41 -1.74 -2.96", "imaginary_wavenumber_cm⁻¹": 1104}, "end": {"hydrogen_is": "a hydroxyl", "hydrogen": [{"nearest_O_Å": 0.982, "next_O_Å": 1.81, "between_those_O_Å": 2.77, "nearest_O's_metals": "Ga at 1.85 Å (4 O), Zn at 1.91 Å (4 O)", "Bader_charge_e": 0.61}], "trapped_electrons": {"of_the_highest_filled_level": "In with 3 O has 25% (and gains 0.78 e), Zn with 3 O has 16% (and gains 0.32 e)", "closest_of_those_metals": "In–Zn at 2.62 Å, against 3.16 in the perfect film"}}, "end_over_the_start_eV": {"r²SCAN": -0.01, "HSE06": -0.05, "DD-PBE0": -0.03, "HISS": 0.1, "HSE06, relaxed": -0.05}, "barrier_eV": {"r²SCAN": 0.85, "HSE06": 0.87, "DD-PBE0": 0.9, "HISS": 1.03, "HSE06, relaxed": 0.87}, "barrier's_range_across_methods": {"eV": 0.18, "percent_of_their_mean": 20}, "zero-point_change_eV": -0.06, "rates": {"100 °C": {"prefactor_THz": 200.0, "log10_of_the_rate_per_second": {"r²SCAN": 2.8, "HSE06": 2.5, "DD-PBE0": 2.1, "HISS": 0.4, "HSE06, relaxed": 2.5}, "range_in_decades": 2.4, "H's_rate_over_D's": 3.0}, "250 °C": {"prefactor_THz": 90.0, "log10_of_the_rate_per_second": {"r²SCAN": 5.8, "HSE06": 5.6, "DD-PBE0": 5.3, "HISS": 4.0, "HSE06, relaxed": 5.5}, "range_in_decades": 1.7, "H's_rate_over_D's": 2.0}, "400 °C": {"prefactor_THz": 65.0, "log10_of_the_rate_per_second": {"r²SCAN": 7.4, "HSE06": 7.3, "DD-PBE0": 7.1, "HISS": 6.1, "HSE06, relaxed": 7.3}, "range_in_decades": 1.4, "H's_rate_over_D's": 1.7}}}, {"hop": "from H on metal to a hydroxyl", "saddles_on_the_way": 1, "H_moves_Å": [3.17], "film's_change": {"furthest_move": "O by 0.52 Å", "move_over_0.5_Å": "1 O", "bonds_broken": "1 Zn–O"}, "saddle": {"its_unstable_mode_moves_most": "H", "hydrogen": [{"nearest_O_Å": 1.538, "its_metals": "In at 1.96 Å (3 O)", "Bader_charge_e": 0.03}], "atoms_within_3.5_Å_of_the_moving_H_xyz": "H 0.00 0.00 0.00; O 1.06 -0.01 1.12; In -1.43 0.60 -1.19; Ga -0.34 -0.72 2.12; Zn 0.39 -1.57 -2.18; In 2.58 -1.11 -0.17; O 1.78 -0.31 -2.17; O -1.60 2.35 -0.04; O 1.43 2.33 -0.82; O -0.71 -2.39 1.56; O -1.56 0.57 2.55; O 1.25 -2.70 -0.73; Ga 1.27 1.48 -2.42; O -0.53 1.43 -2.89; Zn 1.87 1.28 2.57", "imaginary_wavenumber_cm⁻¹": 1085}, "end": {"hydrogen_is": "a hydroxyl", "hydrogen": [{"nearest_O_Å": 1.012, "next_O_Å": 1.7, "between_those_O_Å": 2.69, "nearest_O's_metals": "Ga at 1.91 Å (4 O), Zn at 2.13 Å (4 O), In at 2.49 Å (6 O)", "Bader_charge_e": 0.63}], "trapped_electrons": {"of_the_highest_filled_level": "In with 3 O has 26% (and gains 0.80 e), Zn with 3 O has 15% (and gains 0.30 e)", "closest_of_those_metals": "In–Zn at 2.63 Å, against 3.16 in the perfect film"}}, "end_over_the_start_eV": {"r²SCAN": -0.65, "HSE06": -0.7, "DD-PBE0": -0.67, "HISS": -0.56, "HSE06, relaxed": -0.7}, "barrier_eV": {"r²SCAN": 1.29, "HSE06": 1.38, "DD-PBE0": 1.43, "HISS": 1.61, "HSE06, relaxed": 1.38}, "barrier's_range_across_methods": {"eV": 0.33, "percent_of_their_mean": 23}, "zero-point_change_eV": -0.08, "rates": {"100 °C": {"prefactor_THz": 180.0, "log10_of_the_rate_per_second": {"r²SCAN": -3.1, "HSE06": -4.3, "DD-PBE0": -5.0, "HISS": -7.5, "HSE06, relaxed": -4.3}, "range_in_decades": 4.4, "H's_rate_over_D's": 2.9}, "250 °C": {"prefactor_THz": 76.0, "log10_of_the_rate_per_second": {"r²SCAN": 1.5, "HSE06": 0.6, "DD-PBE0": 0.1, "HISS": -1.7, "HSE06, relaxed": 0.6}, "range_in_decades": 3.1, "H's_rate_over_D's": 2.0}, "400 °C": {"prefactor_THz": 54.0, "log10_of_the_rate_per_second": {"r²SCAN": 4.1, "HSE06": 3.4, "DD-PBE0": 3.0, "HISS": 1.7, "HSE06, relaxed": 3.4}, "range_in_decades": 2.4, "H's_rate_over_D's": 1.7}}}]}], "note_on_the_runs": "A run of rough relaxations has up to four, with the time of all and the steps of the longest.", "run_times": ["rough r²SCAN relaxations of a search, in our DFT code, 9 runs (162 atoms): 250 to 498 s each on 8 vCPUs (AMD EPYC).", "rough r²SCAN bands, with their saddles and descents, in our DFT code, 23 runs (162 atoms): 145 to 1,593 s each on 8 vCPUs (AMD EPYC).", "r²SCAN saddle search and single point, in our DFT code, 3 runs (162 atoms): 250 to 305 s each on 8 vCPUs (AMD EPYC).", "single points in HSE06, DD-PBE0, HISS, with the search for lower states, in our DFT code, 6 runs (162 atoms): 38 to 57 s each on one H200.", "HSE06 saddle search and single point, in our DFT code, 3 runs (162 atoms): 23 to 36 s each on one H200.", "r²SCAN relaxation and single point, in our DFT code, 3 runs (162 atoms): 210 to 269 s each on 8 vCPUs (AMD EPYC).", "HSE06 relaxation and single point, in our DFT code, 3 runs (162 atoms): 21 to 26 s each on one H200.", "the whole cell's rough r²SCAN force constants, by finite differences, in our DFT code, 4 runs (162 atoms): 159 to 200 s each on one H200."]}